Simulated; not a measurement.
{"formula": "RaCrN2", "space_group": "Cmce", "property": "magnetic ground state among collinear orders", "method": {"name": "r²SCAN", "program": "dft", "known_error": "On metals of V to Ni other than oxides and halides in our tests, it told rightly whether a magnet has a net moment or is an antiferromagnet in 82 of 96, made strong magnets' net moments 14% too large on average, and gave moments to 13 of 22 that have no magnetic order."}, "notes": ["The moments are spins alone, and a site's is that within a sphere whose radius is about 0.4 of its atom's shortest bond.", "A label such as N1 counts that element's sites, in the structure's order.", "The values with spin–orbit coupling rest on a further run, with no atom moved and the spins started along c. All the others leave it out.", "Nearly all the compounds of Ra from which the hull is built are copies of like elements' compounds, so a missing competing phase is likelier than usual.", "Plain r²SCAN's moments in the antiferromagnetic metals that we tested were about right where the measured ones are large, but 1 to 2 μB too high where those are about 2 μB or less. Plain r²SCAN also gives moments, small or large, to many metals that have no magnetic order."], "caution": "Some of these results are doubtful; see the notes after them.", "structure": {"cell": {"a": 5.883, "b": 11.713, "c": 7.974}, "sites": [["Ra", "8f", 0, 0.1601, 0.0666], ["Cr", "8f", 0, 0.0494, 0.6373], ["N", "8e", 0.25, 0.4093, 0.25], ["N", "8f", 0, 0.1058, 0.4188]], "relaxed_in": "r²SCAN", "starting_structure": "a guess, made by putting other elements into another crystal's structure, with its cell estimated from like compounds, by learned potentials and a fit to DFT's volumes"}, "values": {"magnetic_order": "antiferromagnetic", "kind_of_order_is_decided_in_this_method": true, "net_moment_μB_per_formula_unit": 0.0, "site_moments_μB": {"Cr": [1.06, -1.06], "N1": [0.12, -0.12]}, "with_spin_orbit": {"sizes_of_spin_moments_μB": {"Cr": 1.06}}, "without_it_on_the_same_k_points": {"sizes_of_spin_moments_μB": {"Cr": 1.06}}, "list_of_orders": [{"order": "the ground state's order (spins opposed in all of the Cr–Cr pairs at 2.45 Å, none at 3.43 Å and none at 5.99 Å)", "energy_meV_per_magnetic_atom": -89}, {"order": "spins opposed in all of the Cr–Cr pairs at 2.45 Å, none at 3.43 Å and all at 5.99 Å", "energy_meV_per_magnetic_atom": -88}, {"order": "spins opposed in all of the Cr–Cr pairs at 2.45 Å, half at 3.43 Å and half at 5.99 Å", "energy_meV_per_magnetic_atom": -46}, {"order": "parallel spins (0.8 μB on Cr)", "energy_meV_per_magnetic_atom": 0}, {"order": "spins opposed in all of the Cr–Cr pairs at 2.45 Å, all at 3.43 Å and none at 5.99 Å (0.8 μB on Cr)", "energy_meV_per_magnetic_atom": 7.0}]}, "ground_state": {"method": "r²SCAN", "program": "dft", "energy_above_hull_meV_per_atom": 12}, "notes_on_the_results": {"notes": ["By their coarse meshes of k-points, the list's energies can be several meV off.", "Spins are opposed in all of the Cr–Cr pairs at 2.48 Å and in none at 3.45 Å. The spins form (010) layers 1.2 to 4.7 Å apart, two up and two down. The pairs that N bridges at over 140° are Cr–N–Cr at 3.45 Å (149°), all parallel.", "This is the lowest state found from 17 collinear starts. The list's distances and energies, per Cr, are from rougher runs with fewer k-points, on the structure relaxed from parallel spins. With the two compared states relaxed and with the full k-points, this state lies 97 meV per Cr below parallel spins. The list leaves out further states, from +0.3 up.", "The ground state's bands, in r²SCAN, touch or overlap only slightly, and that functional can close a real gap."]}}